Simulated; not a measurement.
{"property": "nucleation of a metal on a surface: a small cluster, flat against heaped", "metal": "W", "atoms": 6, "substrate": "bare β-Mo₂N(001)", "series": ["W clusters on bare β-Mo₂N(001), by the number of atoms", "Clusters of 6 atoms on bare β-Mo₂N(001), by the metal", "Clusters of 6 W atoms, by the substrate"], "slab": "The slab was cut from the bulk crystal, with 4 atomic layers. The lowest 2 are held at the bulk's places. Its cell has 96 atoms. In r²SCAN+rVV10 this slab is slightly lower with weak magnetic moments, which may be an artefact of the functional.", "method": "Plane-wave PAW DFT, with a dipole correction, a 3×3 k-mesh and 0.15 eV of Gaussian smearing, from which the energies are extrapolated to none. PBEsol (cutoff 510 eV) chose the structures. r²SCAN+rVV10 (510 eV) and RPBE (510 eV) relaxed those again wherever they give a value, with no wider search. All are on r²SCAN+rVV10's lattice. In the DFT code each final energy had a search for lower electronic states with collinear spins, which doesn't try every magnetic order. There is no spin–orbit, zero-point or thermal term, and no vibrations were calculated. The free atom is in each method's lowest state, which needn't be the real atom's.", "search": "The learned potentials PET-MAD-S v1.6.0 and PET-OMat-S v1.0.0 (with D3) and a third one relaxed 530 random, grown and altered starts, and any that split or came within 4.3 Å of its periodic image was dropped. PBEsol at 450 eV on a 2×2 k-mesh shifted off Γ began to relax 25 of their low structures, and went on with 7, of which 3 had the full settings. A potential also chose some of the relaxations' steps, but every structure here ends on DFT's own forces (at most 0.06 eV/Å, or 0.08 in the other relaxed methods).", "definitions": "A cluster is heaped if an atom sits on top of others, or stands over 1.2 Å above one and clearly further from the slab, so an upright one counts. Any other is called flat, and can be tilted, puckered or even three-dimensional. Either may be a saddle. One under which a bond of the slab has parted counts apart, as reacted. Reactions, alloying and defects weren't searched for. But for their difference, the energies are of the lower of flat and heaped, and a positive binding is a gain.", "known_errors": "This method missed our own marks against measurements. In r²SCAN+rVV10, dimers' binding on metals had a median error of 47% (0.09 eV; always guessing the measured median gives 34%), too strong in 6 of 14, with the right sign in 10 of 11 changes over 0.1 eV. Lone atoms' binding, nearly all on metals, had a median error of 26% (0.53 eV; always guessing the measured median gives 15%), too strong in 21 of 26, with the right sign in 48 of 62 changes over 0.1 eV. Whether the flat cluster of six is the lower gave the observed wetting in 50 of 59 pairs, and wrongly said 'wets' in 9 and 'does not wet' in 0, while guessing that metals alone are wetted gets 50. No nitride, silica or passivated face was among these. A search of twice the effort from another seed, on 25 random pairs of this sort, ended over 0.1 eV lower for 8 of 129 structures and as much higher for 1 (by at most 1.2 eV, or 11% of that one's binding against free atoms). It found 6 forms that the first hadn't, and missed 3. With a denser mesh (and a metal one layer thicker) or a wider sheet, the binding per atom of 12 clusters of four against free atoms moved by at most 0.09 eV (2%). Heaped less flat moved by at most 0.11 eV (10% of its mean size), but for one case whose new search missed the lowest heap, by 2.0 eV.", "doubts": ["Some of these results are doubtful; see the notes after them."], "energies_eV": {"heaped less flat, for the whole cluster (positive if flat is lower)": {"PBEsol": -0.12, "r²SCAN+rVV10": -0.23, "RPBE": -0.23}, "binding per atom, against lone adatoms": {"PBEsol": 0.98, "r²SCAN+rVV10": 1.13, "RPBE": 1.13}, "binding of the last atom, against a lone adatom": {"PBEsol": 1.36, "r²SCAN+rVV10": 1.44, "RPBE": 1.39}, "energy per atom over the bulk metal": {"PBEsol": 1.8, "r²SCAN+rVV10": 1.9, "RPBE": 1.82}, "binding per atom, against free atoms": {"PBEsol": 7.35, "r²SCAN+rVV10": 6.45, "RPBE": 5.84}, "binding against two clusters, of 4 and 2 atoms": {"PBEsol": 2.03, "r²SCAN+rVV10": 2.23, "RPBE": 2.23}, "binding against two clusters, of 3 and 3 atoms": {"PBEsol": 2.52, "r²SCAN+rVV10": 2.62, "RPBE": 2.94}}, "agreement_on_the_sign": {"heaped less flat, for the whole cluster (positive if flat is lower)": "all 3 methods agree", "binding per atom, against lone adatoms": "all 3 methods agree"}, "reacted_over_the_lowest_intact_in_PBEsol_eV": -0.42, "structures_in_PBEsol": {"surface_cell_ang": [[12.01, 0.0], [0.0, 12.01]], "flat": {"shape": "planar", "raised_atoms": 0, "distances_between_neighbours_ang": [2.4, 2.48, 2.52, 2.56, 2.57, 2.67, 2.76, 3.11, 3.28], "each_atom's_nearest_in_the_slab_ang": ["N 2.03", "Mo 2.65, Mo 2.71, Mo 2.72, Mo 2.75", "Mo 2.55, Mo 2.59, Mo 2.88, Mo 2.88", "N 2.01", "N 2.06", "Mo 2.57, Mo 2.70, Mo 2.83, Mo 2.92"], "heights_over_the_clean_slab's_highest_atom_but_H_ang": [1.64, 1.34, 1.49, 1.83, 1.77, 1.49], "largest_move_of_a_slab_atom_but_H_ang": 0.35, "bader_charge_e": 0.55, "atoms'_Hirshfeld_moments_muB": [0.0, 0.0, 0.0, 0.0, 0.0, 0.0], "moment_of_the_cell_muB": 0.0, "work_function_eV": 4.24, "binding_within_the_cluster_lifted_off_and_frozen_eV": 23.61, "binding_of_that_frozen_cluster_to_the_slab_eV": 20.37, "distance_to_its_periodic_image_ang": 6.7, "atoms_from_its_middle_ang": ["W 0.95 0.07 0.04", "W -1.55 -0.04 -0.25", "W 1.39 -2.65 -0.10", "W -1.06 -2.51 0.24", "W -1.05 2.44 0.17", "W 1.32 2.70 -0.10"], "nearest_slab_atoms_ang": ["N -1.79 -3.13 -1.52", "N 1.43 -0.01 -1.93", "N -1.75 3.06 -1.66", "Mo 2.85 -1.56 -1.88", "Mo -0.15 1.52 -2.03", "Mo -0.07 -1.49 -1.91", "Mo 2.89 1.60 -1.82", "Mo -3.21 1.39 -1.84", "Mo -3.14 -1.54 -1.87", "Mo -0.05 4.50 -1.80", "Mo -0.09 -4.43 -1.82", "Mo 2.78 -4.47 -1.85", "Mo 2.82 4.47 -1.88"]}, "heaped": {"shape": "three-dimensional", "raised_atoms": 1, "distances_between_neighbours_ang": [2.47, 2.49, 2.5, 2.57, 2.57, 2.61, 2.67, 2.67, 2.74], "each_atom's_nearest_in_the_slab_ang": ["N 2.02", "N 2.01", "Mo 2.59, Mo 2.73, Mo 2.76", "Mo 2.40, Mo 2.48", "Mo 2.64, Mo 2.66, Mo 2.73, Mo 2.89", "Mo 3.73"], "heights_over_the_clean_slab's_highest_atom_but_H_ang": [1.74, 1.56, 1.51, 1.34, 1.41, 3.32], "largest_move_of_a_slab_atom_but_H_ang": 0.46, "bader_charge_e": 0.43, "atoms'_Hirshfeld_moments_muB": [0.0, 0.0, 0.0, 0.0, 0.0, 0.0], "moment_of_the_cell_muB": 0.0, "work_function_eV": 4.02, "binding_within_the_cluster_lifted_off_and_frozen_eV": 24.61, "binding_of_that_frozen_cluster_to_the_slab_eV": 19.48, "distance_to_its_periodic_image_ang": 6.6, "atoms_from_its_middle_ang": ["W -1.52 1.95 -0.07", "W 1.03 -0.69 -0.25", "W 0.97 2.05 -0.31", "W 1.26 -3.34 -0.47", "W -1.58 -0.59 -0.40", "W -0.16 0.62 1.50"], "nearest_slab_atoms_ang": ["N 1.33 -0.61 -2.24", "N -1.90 2.39 -2.01", "Mo 2.68 -2.25 -2.08", "Mo -0.46 -2.41 -1.99", "Mo -0.27 0.82 -2.21", "Mo 2.77 0.92 -2.02", "Mo -3.34 0.69 -2.05", "Mo -0.22 3.83 -2.05", "Mo 2.66 -5.12 -2.07", "Mo -3.32 -2.17 -2.09", "Mo -0.28 -5.21 -2.10", "Mo 2.66 3.77 -2.08", "N 4.28 -3.74 -1.90", "Mo -3.34 3.86 -2.18"]}, "reacted": {"shape": "planar", "distances_between_neighbours_ang": [2.45, 2.55, 2.56, 2.58, 2.69, 2.73, 2.95, 3.1], "each_atom's_nearest_in_the_slab_ang": ["N 2.01", "Mo 2.68, Mo 2.68, Mo 2.71, Mo 2.89", "N 1.95", "Mo 2.62, Mo 2.70, Mo 2.97, Mo 2.99", "N 1.96", "N 1.89"], "heights_over_the_clean_slab's_highest_atom_but_H_ang": [1.72, 1.2, 1.64, 1.6, 1.62, 1.05], "slab_bonds_parted": {"Mo–N": 8}, "largest_move_of_a_slab_atom_but_H_ang": 1.97, "bader_charge_e": 1.11, "atoms'_Hirshfeld_moments_muB": [0.0, 0.0, 0.0, 0.0, 0.0, 0.0], "moment_of_the_cell_muB": 0.0, "work_function_eV": 4.28, "distance_to_its_periodic_image_ang": 6.9, "atoms_from_its_middle_ang": ["W 0.32 1.76 0.25", "W 0.45 -0.76 -0.28", "W -2.16 -0.09 0.17", "W -2.15 2.36 0.13", "W 2.80 0.16 0.15", "W 0.75 -3.43 -0.42"], "nearest_slab_atoms_ang": ["N -1.09 -3.88 -0.35", "N -3.94 -0.71 -0.33", "N 4.21 -0.96 -0.63", "N 0.58 2.57 -1.57", "Mo 2.01 1.02 -1.93", "Mo -1.01 0.90 -1.84", "Mo 2.08 -5.10 -1.85", "Mo 2.44 -1.90 -1.66", "Mo -1.14 -2.27 -1.82", "Mo -1.06 3.82 -1.75", "Mo -4.00 0.87 -1.69", "Mo 4.94 0.80 -1.70", "Mo -1.16 -5.24 -1.72", "Mo -3.98 3.75 -1.74", "Mo 0.55 -3.61 -3.43", "Mo 0.47 -0.66 -3.54", "Mo -4.05 -2.07 -1.64"]}}, "lone_adatom": {"binding_against_the_free_atom_eV": {"PBEsol": 6.37, "r²SCAN+rVV10": 5.32, "RPBE": 4.71}, "in_PBEsol": {"each_atom's_nearest_in_the_slab_ang": ["Mo 2.49, Mo 2.49, Mo 2.52, Mo 2.52"], "heights_over_the_clean_slab's_highest_atom_but_H_ang": [1.06], "largest_move_of_a_slab_atom_but_H_ang": 0.12, "bader_charge_e": -0.15, "atoms'_Hirshfeld_moments_muB": [0.0], "moment_of_the_cell_muB": 0.0, "work_function_eV": 3.85}}, "free_atom's_unpaired_electrons": {"PBEsol": 6.0, "r²SCAN+rVV10": 6.0, "RPBE": 6.0}, "bulk_metal_cohesive_energy_eV": {"PBEsol": 9.14, "r²SCAN+rVV10": 8.35, "RPBE": 7.66}, "clean_slab_in_PBEsol": {"work_function_eV": 3.91}, "other_runs": "Those of the lone adatom, the clean slab and the other references are in this pair's record of two atoms, and each smaller cluster's in its own.", "notes_on_the_results": {"doubts": ["With 1, 2, 3, 4, 5 and 6 W a reacted structure lies lower in PBEsol, so the intact ones that the energies use are only metastable.", "The clean slab is magnetic in r²SCAN+rVV10, which may be an artefact, and the energies there include whatever of that magnetism the metal quenches."]}, "run_times": ["relaxations with a learned potential, and not DFT, 5 runs (102 atoms): 1 to 22 s each on one shared H100.", "search for a cluster's structures on the learned potential PET-MAD-S v1.6.0 (102 atoms): 1,065 s on 8 vCPUs (AMD EPYC).", "search for a cluster's structures on the learned potential PET-OMat-S v1.0.0 (102 atoms): 616 s on 8 vCPUs (AMD EPYC).", "PBEsol points of a first look at a cluster, in the DFT code, 9 runs (102 atoms): 140 to 622 s each on 16 vCPUs (AMD EPYC, Intel Xeon, Intel Xeon 6975P-C).", "PBEsol points of a first look at a cluster (first steps chosen on PET-MAD-S v1.6.0, corrected to them), in the DFT code, 9 runs (102 atoms): 187 to 592 s each on 16 vCPUs (AMD EPYC, AMD EPYC 9755, Intel Xeon).", "PBEsol points of a first look at a cluster (first steps chosen on PET-OMat-S v1.0.0, corrected to them), in the DFT code, 7 runs (102 atoms): 193 to 547 s each on 16 vCPUs (AMD EPYC, Intel Xeon, Intel Xeon 6975P-C).", "PBEsol points that relax a cluster (first steps chosen on PET-OMat-S v1.0.0, corrected to them), in the DFT code, 2 runs (102 atoms): 372 to 982 s each on 8 vCPUs (Intel Xeon).", "PBEsol points that relax a cluster (first steps chosen on PET-MAD-S v1.6.0, corrected to them), in the DFT code, 4 runs (102 atoms): 157 to 1,798 s each on 8 vCPUs (AMD EPYC, AMD EPYC 9755, Intel Xeon).", "PBEsol points that relax a cluster, in the DFT code (102 atoms): 579 s on 8 vCPUs (Intel Xeon).", "PBEsol points that relax a cluster, with the search for lower states (first steps chosen on PET-OMat-S v1.0.0, corrected to them), in the DFT code (102 atoms): 1,150 s on 32 vCPUs (AMD EPYC 9755).", "PBEsol points that relax a cluster, with the search for lower states (first steps chosen on PET-MAD-S v1.6.0, corrected to them), in the DFT code, 2 runs (102 atoms): 1,170 to 2,235 s each on 32 vCPUs (Intel Xeon).", "r²SCAN+rVV10 points that relax a cluster, with the search for lower states (first steps chosen on PET-OMat-S v1.0.0, corrected to them), in the DFT code (102 atoms): 2,669 s on 32 vCPUs (Intel Xeon).", "RPBE points that relax a cluster, with the search for lower states (first steps chosen on PET-OMat-S v1.0.0, corrected to them), in the DFT code (102 atoms): 1,335 s on 32 vCPUs (Intel Xeon).", "PBEsol single points of a cluster lifted off its slab, with the search for lower states, in the DFT code, 2 runs (6 atoms): 108 to 140 s each on 8 vCPUs (AMD EPYC 9755, Intel Xeon).", "r²SCAN+rVV10 points that relax a cluster, with the search for lower states (first steps chosen on PET-MAD-S v1.6.0, corrected to them), in the DFT code (102 atoms): 2,110 s on 32 vCPUs (Intel Xeon).", "RPBE points that relax a cluster, with the search for lower states (first steps chosen on PET-MAD-S v1.6.0, corrected to them), in the DFT code (102 atoms): 2,603 s on 32 vCPUs (AMD EPYC 9755)."]}